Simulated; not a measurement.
{"material": "Fm-3m CoO(100) on Cmc2₁ Al₄CO₄(010)", "family": "junctions of semiconductors and insulators", "design": {"substrate": "Al4CO4", "film": "CoO", "fit": 1}, "method": "One abrupt interface between two stoichiometric slabs in vacuum, at 0 K, with the film strained to the substrate. Indices are on the axes of each space group's standard setting. Each crystal was relaxed beforehand in r²SCAN+rVV10 in VASP. The learned potential PET-MAD ranked its faces and endings, and with D3 chose the arrangement, and but for magnetic metals and some other magnets set the film's thinning and inner displacements and each slab's far face, which DFT holds as they are. r²SCAN+rVV10 in our DFT code (PAW, 480 eV, dipole correction) relaxed up to 6 Å on each side of the interface, and the same atoms of each slab alone, for up to three pairs of endings. The values are those of the pair with the highest work of separation less the cost of its two cuts, which is the potential's less what the bare slabs gain in DFT. Band edges are those of the unstrained bulk crystals in HSE06, plus any spin–orbit shift from r²SCAN in VASP, lined up by the atoms' potentials in each slab's middle, and followed to the interface along any field there.", "check_against_measurements": {"summary": "The valence offsets were compared with published measurements on 103 pairs, whatever face was measured, and the conduction offsets on 40, many of them derived from measured gaps. They were 0.91 and 0.93 eV off (root mean square). Half of the valence offsets were within 0.38 eV, but 19 missed by over 1 eV, and the worst by 3.9 eV. Sorted afterwards, those with a face that is said to be made neutral by a partly filled plane, or with a warning of a field, did no better than predicting no change, and those with a gap of over 6 eV were about 1.2 eV off. The work and the dipole are unchecked. About a fifth of the library was added after this comparison: most of its magnets, ordered alloys and semimetals, every crystal of over 24 atoms, and those with Pr, Nd or a noble gas.", "properties": {"valence offset": {"bar": "missed, with a mean error in a change of 0.92 eV, against a bar of 0.35 and 1.76 for predicting no change", "least_change_taken_as_resolved": "0.95 eV"}, "conduction offset": {"bar": "missed, with a mean error in a change of 0.70 eV, against a bar of 0.35 and 1.42 for predicting no change", "least_change_taken_as_resolved": "0.95 eV"}}}, "known_limit": "Our DFT code often warns that a k-mesh, which is shifted off Γ, lacks the crystal's symmetry. For 107 bulk crystals with that warning, the HSE06 gaps were within 0.1 eV of VASP's. Its effect on the slabs is untested.", "warnings": ["HSE06 can miss a magnet's gap by over 1 eV. It makes those of iron(III)'s and chromium(III)'s oxides too wide, and those of manganese(II)'s compounds too narrow.", "Nothing tests how far the two crystals would react in time, or whether this interface could be grown. Other faces, endings or oxygen contents can give very different values."], "caution": "Some of these results are doubtful; see the notes after them.", "substrate": {"formula": "Al4CO4", "space_group": "Cmc2_1", "lattice_lengths_A": [5.732, 8.5, 9.073], "face": "(010)", "cells_in_the_ending": 1, "outer_planes_before_relaxing": "O, Al₂C at 1.1 Å, Al at 1.7 Å, AlO₃ at 2.1 Å", "on_the_relaxed_bare_face": "each element's outermost atom lies at a depth of 0.0 Å for O, 0.5 Å for C and 0.8 Å for Al", "hse06_gap_eV": 5.21, "r2scan_rvv10_gap_without_spin_orbit_coupling_eV": 4.27, "spin_orbit_coupling_included": false, "bare_ionisation_energy_eV": 8.25, "bare_electron_affinity_eV": 3.04}, "film": {"formula": "CoO", "space_group": "Fm-3m", "lattice_lengths_A": [4.215, 4.215, 4.215], "face": "(100)", "cells_in_the_ending": 1, "outer_planes_before_relaxing": "Co₂O₂, Co₂O₂ at 2.1 Å", "on_the_relaxed_bare_face": "each element's outermost atom lies at a depth of 0.0 Å for O and 0.0 Å for Co", "space_group_note": "The group is that without the spins. The cell was relaxed in a magnetic order of lower symmetry.", "note": "The lattice lengths are the unstrained crystal's, and the bare levels the strained film's.", "hse06_gap_eV": 3.61, "r2scan_rvv10_gap_without_spin_orbit_coupling_eV": 0.82, "spin_orbit_coupling_included": false, "bare_ionisation_energy_eV": 5.25, "bare_electron_affinity_eV": 1.64}, "fit": "3 cells of CoO(100) on 1 of Al₄CO₄(010), with [01-1] along [100], in 52.0 Å² and 222 atoms; the film is strained by +1.4% and −3.8% in the plane and +0.8% along its normal", "values": {"valence_offset_eV": 2.56, "conduction_offset_eV": 0.96, "work_of_separation_J_per_m2": 0.93, "shortest_distance_across_A": 1.84, "interface_dipole_eV": -0.45, "alignment": "staggered (type II), with the lower conduction edge in Al₄CO₄ and the higher valence edge in CoO"}, "standard_errors": {}, "definitions": {"valence_offset_eV": "The film's valence edge less the substrate's.", "conduction_offset_eV": "The film's conduction edge less the substrate's.", "work_of_separation_J_per_m2": "The energy to part the interface into two relaxed slabs, with the film still strained.", "shortest_distance_across_A": "The shortest distance between an atom of the substrate and one of the film.", "interface_dipole_eV": "How far joining raises the film's levels against the substrate's, from where a common vacuum level puts them."}, "search": ["the learned potential PET-MAD, with D3's dispersion, relaxed 32 placings, and has a work of separation of 0.83 J/m² for this one", "Al₄CO₄ ends, before relaxing and in one cell of its face, in O, Al₂C at 1.1 Å, Al at 1.7 Å, AlO₃ at 2.1 Å", "CoO ends, before relaxing and in one cell of its face, in Co₂O₂, Co₂O₂ at 2.1 Å", "the potential has no spin, and was given Mg in place of Co"], "other_endings": [], "bonding": "shortest distance across 1.84 Å (O–Al, the film's atom first); contacts within 1.17 times their covalent radii and 0.7 Å of both atoms' shortest: O–Al 1.9 per nm² at 1.84 Å, Co–O 1.9 per nm² at 2.01 Å, Co–C 1.9 per nm² at 2.09 Å", "magnetism": ["bulk CoO is antiferromagnetic, with 2.6 µB on Co, which came lowest from 3 collinear starts in VASP's r²SCAN before it was relaxed; longer and non-collinear orders weren't tried, and the real crystal's may differ", "in our DFT code's spheres, which differ from VASP's, its magnetic atoms nearest the interface have 2.4 to 2.5 µB on Co, against 2.5 µB on Co at the bare face; inside the slab they have 2.5 µB on Co", "CoO's cells are counted as magnetic ones, and its slab's moments needn't cancel", "with spins started as in the bulk, the joined cell has 0.0 µB, and its parts 0.0"], "moments_of_the_structures_atoms_bohr_magnetons": [0.0, 0.0, 0.0, -0.0, -0.0, 0.0, -0.0, 0.0, -0.0, 0.0, -0.0, 0.0, 0.0, -0.0, -0.0, -0.0, 0.0, -0.0, 0.0, -0.0, 0.0, 0.0, 0.0, 0.0, 0.0, 0.0, 0.0, -0.0, 0.0, -0.0, 0.0, 0.0, 0.0, -0.0, 0.0, -0.0, 0.0, 0.0, 0.0, -0.0, -0.0, -0.0, 0.0, -0.0, -0.0, -0.0, -0.0, -0.0, -0.0, -0.0, 0.0, -0.0, -0.0, -0.0, -0.0, -0.0, -0.0, -0.0, -0.0, -0.0, -0.0, -0.0, 0.0, -0.0, -0.0, -0.0, -0.0, 0.0, -0.0, 0.0, 0.0, -0.0, 0.0, -0.0, -0.0, -0.0, -0.0, -0.0, -0.0, 0.0, 0.0, 0.0, -0.0, 0.0, -0.0, 0.0, -0.0, -0.0, -0.01, 0.03, 2.46, 0.05, -2.46, -0.05, 2.48, -0.02, -2.48, 0.02, 2.47, 0.0, -2.47, -0.0, 2.48, -0.0, -2.48, 0.0, 2.48, 0.0, -2.48, -0.0, 2.48, -0.0, -2.48, 0.0, 2.48, 0.0, -2.48, -0.0, 2.48, -0.0, -2.48, -0.0, 2.48, 0.0, -2.48, -0.0, 2.47, -0.01, -2.49, -0.03, 2.44, -0.03, -2.42, 0.03, 2.46, 0.05, -2.46, -0.05, 2.48, -0.02, -2.48, 0.02, 2.47, 0.0, -2.47, -0.0, 2.48, -0.0, -2.48, 0.0, 2.48, 0.0, -2.48, -0.0, 2.48, -0.0, -2.48, 0.0, 2.48, -0.0, -2.48, -0.0, 2.48, -0.0, -2.48, -0.0, 2.49, -0.0, -2.48, -0.0, 2.46, 0.01, -2.45, 0.04, 2.47, -0.01, -2.42, 0.02, 2.46, 0.05, -2.46, -0.05, 2.48, -0.02, -2.48, 0.02, 2.47, 0.0, -2.47, -0.0, 2.48, -0.0, -2.48, 0.0, 2.48, 0.0, -2.48, -0.0, 2.48, -0.0, -2.48, -0.0, 2.48, -0.0, -2.48, -0.0, 2.48, -0.0, -2.48, -0.0, 2.48, -0.0, -2.48, 0.0, 2.48, 0.01, -2.48, -0.03, 2.42, -0.03, -2.42, 0.06], "structure": {"cell_A": [[5.732, 0.0, 0.0], [0.0, 9.073, 0.0], [0.0, 0.0, 57.6]], "symbols": "O C Al Al Al O O Al O O Al O O Al Al Al O C C O Al Al Al O O Al O O Al O O Al Al Al O C C O Al Al Al O O Al O O Al O O Al Al Al O C C O Al Al Al O O Al O O Al O O Al Al Al O C C O Al Al Al O O Al O O Al O O Al Al Al C O Co O Co O Co O Co O Co O Co O Co O Co O Co O Co O Co O Co O Co O Co O Co O Co O Co O Co O Co O Co O Co O Co O Co O Co O Co O Co O Co O Co O Co O Co O Co O Co O Co O Co O Co O Co O Co O Co O Co O Co O Co O Co O Co O Co O Co O Co O Co O Co O Co O Co O Co O Co O Co O Co O Co O Co O Co O Co O Co O Co O Co O Co O Co O Co O Co O Co O", "substrate_atoms": 90, "positions_from_the_learned_potential_A": [[2.86, 0.69, 6.6], [5.73, 2.74, 7.12], [4.2, 1.73, 7.38], [1.53, 1.73, 7.38], [2.86, 8.58, 8.06], [4.37, 0.25, 8.48], [1.36, 0.25, 8.48], [0.0, 4.03, 8.42], [2.86, 2.65, 8.21], [2.86, 7.09, 9.03], [5.73, 9.03, 9.49], [1.37, 4.74, 9.33], [4.36, 4.73, 9.33], [2.86, 3.7, 9.6], [1.55, 6.36, 10.11], [4.18, 6.36, 10.11], [5.73, 1.39, 10.54], [5.73, 7.39, 10.51], [2.86, 2.95, 11.4], [2.86, 5.92, 11.32], [1.32, 1.9, 11.69], [4.41, 1.9, 11.69], [0.0, 8.34, 12.21], [1.46, 0.3, 12.51], [4.27, 0.3, 12.51], [2.87, 4.53, 12.55], [0.0, 2.71, 12.58], [0.0, 7.24, 13.57], [2.87, 9.06, 13.59], [4.27, 4.84, 13.63], [1.46, 4.84, 13.63], [0.0, 3.8, 13.94], [4.42, 6.43, 14.47], [1.31, 6.43, 14.47], [2.87, 1.41, 14.72], [2.87, 7.48, 14.73], [0.0, 2.94, 15.67], [0.0, 5.94, 15.67], [4.18, 1.9, 15.92], [1.55, 1.9, 15.92], [2.87, 8.34, 16.46], [4.33, 0.3, 16.76], [1.4, 0.3, 16.76], [0.0, 4.53, 16.8], [2.87, 2.71, 16.83], [2.87, 7.24, 17.82], [0.0, 9.06, 17.84], [1.4, 4.84, 17.88], [4.33, 4.84, 17.88], [2.87, 3.8, 18.19], [1.55, 6.43, 18.72], [4.18, 6.43, 18.72], [0.0, 1.41, 18.97], [0.0, 7.48, 18.98], [2.87, 2.94, 19.92], [2.87, 5.94, 19.92], [1.31, 1.9, 20.17], [4.42, 1.9, 20.17], [0.0, 8.34, 20.71], [1.46, 0.3, 21.01], [4.27, 0.3, 21.01], [2.87, 4.53, 21.05], [0.0, 2.71, 21.08], [0.0, 7.24, 22.07], [2.87, 9.06, 22.09], [4.27, 4.84, 22.13], [1.46, 4.84, 22.13], [0.01, 3.79, 22.42], [4.39, 6.44, 22.93], [1.3, 6.43, 22.99], [2.94, 1.42, 23.27], [2.85, 7.49, 23.28], [0.08, 2.88, 24.15], [5.65, 5.97, 24.11], [4.28, 1.82, 24.46], [1.65, 1.85, 24.49], [3.0, 8.2, 25.09], [4.48, 0.2, 25.23], [1.54, 0.23, 25.3], [0.14, 4.54, 25.15], [2.99, 2.57, 25.53], [3.15, 7.21, 26.57], [0.13, 8.57, 26.07], [1.74, 5.01, 25.65], [4.7, 4.72, 26.45], [3.06, 4.09, 26.39], [1.7, 6.26, 27.04], [4.4, 6.25, 27.58], [0.23, 7.33, 27.39], [2.71, 5.01, 27.87], [0.06, 4.76, 50.98], [1.5, 3.25, 50.99], [2.93, 4.76, 50.98], [4.36, 3.25, 51.0], [1.49, 3.25, 48.89], [2.93, 4.76, 48.87], [4.36, 3.25, 48.89], [0.06, 4.76, 48.87], [2.93, 4.76, 46.79], [4.36, 3.25, 46.78], [0.06, 4.76, 46.79], [1.5, 3.25, 46.77], [4.36, 3.25, 44.69], [0.06, 4.76, 44.69], [1.5, 3.25, 44.69], [2.93, 4.76, 44.69], [0.07, 4.76, 42.56], [1.5, 3.25, 42.56], [2.93, 4.76, 42.56], [4.37, 3.25, 42.56], [1.5, 3.25, 40.44], [2.94, 4.76, 40.44], [4.37, 3.25, 40.44], [0.07, 4.76, 40.44], [2.94, 4.76, 38.31], [4.37, 3.25, 38.31], [0.08, 4.76, 38.31], [1.51, 3.25, 38.31], [4.38, 3.25, 36.19], [0.08, 4.76, 36.19], [1.51, 3.25, 36.19], [2.95, 4.76, 36.19], [0.08, 4.76, 34.08], [1.51, 3.26, 34.1], [2.94, 4.76, 34.08], [4.38, 3.25, 34.1], [1.52, 3.24, 31.99], [2.96, 4.78, 31.99], [4.37, 3.25, 31.98], [0.06, 4.78, 31.99], [2.94, 1.73, 29.92], [4.38, 3.24, 29.89], [0.07, 1.73, 29.92], [1.49, 3.22, 29.93], [0.06, 7.79, 50.98], [1.5, 6.27, 50.99], [2.93, 7.79, 50.98], [4.36, 6.27, 51.0], [1.49, 6.27, 48.89], [2.93, 7.79, 48.87], [4.36, 6.27, 48.89], [0.06, 7.79, 48.87], [2.93, 7.79, 46.79], [4.36, 6.27, 46.78], [0.06, 7.79, 46.79], [1.5, 6.27, 46.77], [4.36, 6.27, 44.69], [0.06, 7.79, 44.69], [1.5, 6.27, 44.69], [2.93, 7.79, 44.69], [0.07, 7.79, 42.56], [1.5, 6.27, 42.56], [2.93, 7.79, 42.56], [4.37, 6.27, 42.56], [1.5, 6.27, 40.44], [2.94, 7.79, 40.44], [4.37, 6.27, 40.44], [0.07, 7.79, 40.44], [2.94, 7.79, 38.31], [4.37, 6.27, 38.31], [0.08, 7.79, 38.31], [1.51, 6.27, 38.31], [4.38, 6.27, 36.19], [0.08, 7.79, 36.19], [1.51, 6.27, 36.19], [2.95, 7.79, 36.19], [0.08, 7.79, 34.08], [1.51, 6.27, 34.1], [2.94, 7.79, 34.08], [4.38, 6.27, 34.11], [1.5, 6.29, 31.97], [2.96, 7.77, 31.99], [4.38, 6.29, 32.03], [0.06, 7.77, 32.02], [2.9, 4.71, 29.82], [4.36, 6.25, 29.49], [0.11, 4.72, 29.93], [1.51, 6.29, 29.96], [0.06, 1.74, 50.98], [1.5, 0.23, 50.99], [2.93, 1.74, 50.98], [4.36, 0.23, 51.0], [1.49, 0.23, 48.89], [2.93, 1.74, 48.87], [4.36, 0.23, 48.89], [0.06, 1.74, 48.87], [2.93, 1.74, 46.79], [4.36, 0.23, 46.78], [0.06, 1.74, 46.79], [1.5, 0.23, 46.77], [4.36, 0.23, 44.69], [0.06, 1.74, 44.69], [1.5, 0.23, 44.69], [2.93, 1.74, 44.69], [0.07, 1.74, 42.56], [1.5, 0.23, 42.56], [2.93, 1.74, 42.56], [4.37, 0.23, 42.56], [1.5, 0.23, 40.44], [2.94, 1.74, 40.44], [4.37, 0.23, 40.44], [0.07, 1.74, 40.44], [2.94, 1.74, 38.31], [4.37, 0.23, 38.31], [0.08, 1.74, 38.31], [1.51, 0.23, 38.31], [4.38, 0.23, 36.19], [0.08, 1.74, 36.19], [1.51, 0.23, 36.19], [2.95, 1.74, 36.19], [0.08, 1.73, 34.08], [1.51, 0.22, 34.1], [2.95, 1.73, 34.08], [4.38, 0.22, 34.11], [1.49, 0.21, 31.98], [2.95, 1.73, 32.02], [4.39, 0.21, 31.97], [0.07, 1.74, 32.02], [2.92, 7.84, 29.91], [4.37, 0.23, 29.88], [0.14, 7.85, 29.57], [1.53, 0.26, 29.91]], "relaxed_positions_A": [[2.86, 0.69, 6.6], [5.73, 2.74, 7.12], [4.2, 1.73, 7.38], [1.53, 1.73, 7.38], [2.86, 8.58, 8.06], [4.37, 0.25, 8.48], [1.36, 0.25, 8.48], [0.0, 4.03, 8.42], [2.86, 2.65, 8.21], [2.86, 7.09, 9.03], [5.73, 9.03, 9.49], [1.37, 4.74, 9.33], [4.36, 4.73, 9.33], [2.86, 3.7, 9.6], [1.55, 6.36, 10.11], [4.18, 6.36, 10.11], [5.73, 1.39, 10.54], [5.73, 7.39, 10.51], [2.86, 2.95, 11.4], [2.86, 5.92, 11.32], [1.32, 1.9, 11.69], [4.41, 1.9, 11.69], [0.0, 8.34, 12.21], [1.46, 0.3, 12.51], [4.27, 0.3, 12.51], [2.87, 4.53, 12.55], [0.0, 2.71, 12.58], [0.0, 7.24, 13.57], [2.87, 9.06, 13.59], [4.27, 4.84, 13.63], [1.46, 4.84, 13.63], [0.0, 3.8, 13.94], [4.42, 6.43, 14.47], [1.31, 6.43, 14.47], [2.87, 1.41, 14.72], [2.87, 7.48, 14.73], [0.0, 2.94, 15.67], [0.0, 5.94, 15.67], [4.18, 1.9, 15.92], [1.55, 1.9, 15.92], [2.87, 8.34, 16.46], [4.33, 0.3, 16.76], [1.4, 0.3, 16.76], [0.0, 4.53, 16.8], [2.87, 2.71, 16.83], [2.87, 7.24, 17.82], [0.0, 9.06, 17.84], [1.4, 4.84, 17.88], [4.33, 4.84, 17.88], [2.87, 3.8, 18.19], [1.55, 6.43, 18.72], [4.18, 6.43, 18.72], [0.0, 1.41, 18.97], [0.0, 7.48, 18.98], [2.87, 2.94, 19.92], [2.87, 5.94, 19.92], [1.31, 1.9, 20.17], [4.42, 1.9, 20.17], [0.0, 8.34, 20.71], [1.46, 0.3, 21.01], [4.27, 0.3, 21.01], [2.87, 4.53, 21.05], [0.0, 2.71, 21.08], [0.0, 7.24, 22.07], [2.87, 9.06, 22.09], [4.27, 4.84, 22.13], [1.46, 4.84, 22.13], [0.01, 3.79, 22.43], [4.39, 6.44, 22.94], [1.3, 6.43, 23.0], [2.94, 1.41, 23.27], [2.85, 7.49, 23.28], [0.08, 2.87, 24.15], [5.66, 5.95, 24.11], [4.27, 1.82, 24.47], [1.65, 1.85, 24.49], [2.99, 8.21, 25.1], [4.47, 0.21, 25.26], [1.53, 0.25, 25.32], [0.13, 4.53, 25.16], [2.98, 2.57, 25.53], [3.14, 7.18, 26.54], [0.13, 8.62, 26.12], [1.72, 5.0, 25.69], [4.68, 4.71, 26.44], [3.04, 4.07, 26.42], [1.7, 6.25, 27.08], [4.38, 6.23, 27.58], [0.21, 7.31, 27.39], [2.72, 4.99, 27.89], [0.05, 4.76, 51.04], [1.49, 3.25, 51.05], [2.92, 4.76, 51.04], [4.35, 3.25, 51.05], [1.49, 3.25, 48.95], [2.92, 4.76, 48.93], [4.35, 3.25, 48.95], [0.05, 4.76, 48.93], [2.92, 4.76, 46.85], [4.35, 3.25, 46.83], [0.05, 4.76, 46.85], [1.49, 3.25, 46.83], [4.35, 3.25, 44.75], [0.06, 4.76, 44.75], [1.49, 3.25, 44.75], [2.92, 4.76, 44.75], [0.06, 4.76, 42.62], [1.49, 3.25, 42.62], [2.92, 4.76, 42.62], [4.36, 3.25, 42.62], [1.5, 3.25, 40.5], [2.93, 4.76, 40.5], [4.36, 3.25, 40.5], [0.06, 4.76, 40.5], [2.93, 4.76, 38.37], [4.37, 3.25, 38.37], [0.07, 4.76, 38.37], [1.5, 3.25, 38.37], [4.37, 3.25, 36.25], [0.07, 4.76, 36.25], [1.5, 3.25, 36.25], [2.94, 4.76, 36.25], [0.07, 4.76, 34.12], [1.5, 3.25, 34.11], [2.94, 4.76, 34.12], [4.37, 3.25, 34.12], [1.5, 3.25, 32.0], [2.96, 4.79, 31.98], [4.36, 3.24, 31.99], [0.04, 4.77, 31.98], [2.99, 1.75, 29.89], [4.38, 3.25, 29.87], [0.09, 1.74, 29.93], [1.46, 3.21, 29.94], [0.05, 7.78, 51.04], [1.49, 6.27, 51.05], [2.92, 7.78, 51.04], [4.35, 6.27, 51.05], [1.49, 6.27, 48.95], [2.92, 7.78, 48.93], [4.35, 6.27, 48.95], [0.05, 7.78, 48.93], [2.92, 7.78, 46.85], [4.35, 6.27, 46.83], [0.05, 7.78, 46.85], [1.49, 6.27, 46.83], [4.35, 6.27, 44.75], [0.06, 7.78, 44.75], [1.49, 6.27, 44.75], [2.92, 7.78, 44.75], [0.06, 7.78, 42.62], [1.49, 6.27, 42.62], [2.92, 7.78, 42.62], [4.36, 6.27, 42.62], [1.5, 6.27, 40.5], [2.93, 7.78, 40.5], [4.36, 6.27, 40.5], [0.06, 7.78, 40.5], [2.93, 7.78, 38.37], [4.37, 6.27, 38.37], [0.07, 7.78, 38.37], [1.5, 6.27, 38.37], [4.37, 6.27, 36.25], [0.07, 7.78, 36.25], [1.5, 6.27, 36.25], [2.94, 7.78, 36.25], [0.07, 7.78, 34.12], [1.51, 6.27, 34.11], [2.94, 7.78, 34.12], [4.37, 6.27, 34.13], [1.49, 6.29, 31.98], [2.97, 7.75, 31.97], [4.4, 6.29, 31.99], [0.07, 7.78, 32.02], [2.89, 4.74, 29.87], [4.34, 6.25, 29.42], [0.11, 4.78, 29.88], [1.48, 6.3, 29.96], [0.05, 1.74, 51.04], [1.49, 0.22, 51.05], [2.92, 1.74, 51.04], [4.35, 0.22, 51.05], [1.49, 0.22, 48.95], [2.92, 1.73, 48.93], [4.35, 0.22, 48.95], [0.05, 1.73, 48.93], [2.92, 1.74, 46.85], [4.35, 0.22, 46.83], [0.05, 1.74, 46.85], [1.49, 0.22, 46.83], [4.35, 0.22, 44.75], [0.06, 1.74, 44.75], [1.49, 0.22, 44.75], [2.92, 1.74, 44.75], [0.06, 1.74, 42.62], [1.49, 0.22, 42.62], [2.92, 1.74, 42.62], [4.36, 0.22, 42.62], [1.5, 0.22, 40.5], [2.93, 1.74, 40.5], [4.36, 0.22, 40.5], [0.06, 1.74, 40.5], [2.93, 1.74, 38.37], [4.37, 0.22, 38.37], [0.07, 1.74, 38.37], [1.5, 0.22, 38.37], [4.37, 0.22, 36.25], [0.07, 1.74, 36.25], [1.5, 0.22, 36.25], [2.94, 1.74, 36.25], [0.07, 1.73, 34.12], [1.51, 0.22, 34.11], [2.94, 1.73, 34.12], [4.37, 0.22, 34.12], [1.49, 0.2, 31.97], [2.94, 1.71, 32.0], [4.39, 0.2, 31.97], [0.06, 1.73, 32.02], [2.99, 7.86, 29.88], [4.42, 0.22, 29.83], [0.21, 7.88, 29.4], [1.57, 0.28, 29.88]], "largest_force_eV_per_A": 0.076}, "notes_on_the_results": {"warnings": ["CoO's d shells can be filled in several ways of nearly equal energy, and no lower one was sought, in the bulk or in a slab. Its gap and the work are less sure for that."]}, "run_times": ["structure search with the learned potential PET-MAD and D3 (222 atoms): 542 s on 16 vCPUs (AMD EPYC).", "r²SCAN+rVV10 potentials and edges of a bulk crystal in our DFT code, 2 runs (4 to 18 atoms): 7 to 25 s each on 16 vCPUs (AMD EPYC).", "HSE06 band edges of a bulk crystal in our DFT code, 2 runs (4 to 18 atoms): 10 to 16 s each on 16 vCPUs (AMD EPYC, Intel Xeon).", "r²SCAN+rVV10 relaxation of a slab in our DFT code (222 atoms): 2,103 s on 60 vCPUs (Intel Xeon).", "r²SCAN+rVV10 single point of a slab in our DFT code, 2 runs (132 to 222 atoms): 242 to 899 s each on 60 vCPUs (Intel Xeon).", "r²SCAN+rVV10 relaxation of a slab in our DFT code, 2 runs (90 to 132 atoms): 79 to 1,130 s each on 16 vCPUs (Intel Xeon).", "r²SCAN+rVV10 single point of a slab in our DFT code (90 atoms): 94 s on 16 vCPUs (Intel Xeon)."]}